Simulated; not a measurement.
{"material": "P4/mmm TiAl(110) on Pnma La₂TiO₅(010)", "family": "metals on semiconductors and insulators", "design": {"substrate": "La2TiO5", "film": "TiAl", "fit": 1}, "method": "One abrupt interface between two stoichiometric slabs in vacuum, at 0 K, with the film strained to the substrate. Indices are on the axes of each space group's standard setting. Each crystal was relaxed beforehand in r²SCAN+rVV10 in VASP. The learned potential PET-MAD ranked its faces and endings, and with D3 chose the arrangement, and but for magnetic metals and some other magnets set the film's thinning and inner displacements and each slab's far face, which DFT holds as they are. r²SCAN+rVV10 in our DFT code (PAW, 480 eV, dipole correction) relaxed up to 6 Å on each side of the interface, and the same atoms of each slab alone, for up to three pairs of endings. The values are those of the pair with the highest work of separation less the cost of its two cuts, which is the potential's less what the bare slabs gain in DFT. Band edges are those of the unstrained bulk crystals in HSE06, plus any spin–orbit shift from r²SCAN in VASP, lined up by the atoms' potentials in each slab's middle, and followed to the interface along any field there.", "check_against_measurements": {"summary": "The barriers were compared with published measurements on 249 pairs, whatever face was measured and with a pair's two barriers related by its measured gap, and were 0.45 eV off for electrons and 0.53 for holes (root mean square), with the largest misses on wide gaps. Their differences between two substrates under one metal beat predicting none, though for electrons only narrowly without the gaps of over 5 eV, but those between two metals on one substrate didn't: they were 0.44 eV off against 0.38, though 70% of those measured at 0.2 eV or more had the right sign. The works were compared with those of 62 pairs, mostly from liquid drops on ceramics or glass and then raised by 28% (the median by which the solid metals' calculated surface energies exceed their liquids' measured surface tensions), and were 0.76 J/m² too high on average, most of all on nitrides, SiC and diamond, and their differences were worse than predicting none (1.04 against 0.54 J/m²). The dipole is unchecked. Where two metals' barriers were calculated to differ by 0.65 eV or more, the measured difference was typically a third of that, so a ranking of metals is the calculation's, and may not hold in real contacts. The 25 electron barriers that were calculated at 0.6 eV or less, with 1.5 eV or more for holes, were 0.5 eV too low on average. About a fifth of the library was added after this comparison: most of its magnets, ordered alloys and semimetals, every crystal of over 24 atoms, and those with Pr, Nd or a noble gas. Eleven electron barriers with those metals, seven of them Cr's, were then 0.77 eV off, or 0.43 without Cr on BN, which was 2.2 eV too low. Three more were stopped unfinished.", "properties": {"electron barrier": {"bar": "missed, with an error in a change of substrate of 0.63 eV, against a bar of 0.40 and 1.31 for predicting no change", "least_change_taken_as_resolved": "0.65 eV"}, "hole barrier": {"bar": "missed, with an error in a change of substrate of 0.80 eV, against a bar of 0.40 and 1.71 for predicting no change", "least_change_taken_as_resolved": "0.8 eV"}}, "failed": {"a barrier's change between two metals on one substrate": "an error of 0.44 eV, against a bar of 0.40 and 0.38 for predicting no change", "work of separation": "an error in a change of 1.04 J/m², against a bar of 0.45 and 0.54 for predicting no change"}}, "known_limit": "Against measurements of liquid metals on crystals with a gap, this method's works of separation did worse than predicting no change. They are those of ideal, clean faces, and can be many times the measured ones, above all on diamond, SiC and nitrides.", "warnings": ["Only those faces of La₂TiO₅ that have small cells were tried, so it may have one of lower energy.", "Nothing tests how far the two crystals would react in time, or whether this interface could be grown. Other faces, endings or oxygen contents can give very different values."], "caution": "Some of these results are doubtful; see the notes after them.", "substrate": {"formula": "La2TiO5", "space_group": "Pnma", "lattice_lengths_A": [10.996, 3.919, 11.378], "face": "(010)", "cells_in_the_ending": 1, "outer_planes_before_relaxing": "La₄Ti₂O₁₀, La₄Ti₂O₁₀ at 2.0 Å", "on_the_relaxed_bare_face": "each element's outermost atom lies at a depth of 0.0 Å for O, 0.2 Å for La and 0.5 Å for Ti", "hse06_gap_eV": 5.09, "r2scan_rvv10_gap_without_spin_orbit_coupling_eV": 3.82, "spin_orbit_coupling_included": true, "bare_ionisation_energy_eV": 5.99, "bare_electron_affinity_eV": 0.9}, "film": {"formula": "TiAl", "space_group": "P4/mmm", "lattice_lengths_A": [2.806, 2.806, 4.061], "face": "(110)", "cells_in_the_ending": 1, "outer_planes_before_relaxing": "TiAl, TiAl at 2.0 Å", "on_the_relaxed_bare_face": "each element's outermost atom lies at a depth of 0.0 Å for Al and 0.0 Å for Ti", "note": "The lattice lengths are the unstrained crystal's, and the bare levels the strained film's.", "bare_work_function_eV": 4.22}, "fit": "8 cells of TiAl(110) on 1 of La₂TiO₅(010), with [1-11] along [100], in 125.1 Å² and 256 atoms; the film is strained by +0.6% and −3.5% in the plane and +1.7% along its normal", "values": {"electron_barrier_eV": 0.77, "hole_barrier_eV": 4.32, "work_of_separation_J_per_m2": 1.07, "shortest_distance_across_A": 1.91, "interface_dipole_eV": 2.55}, "standard_errors": {}, "definitions": {"electron_barrier_eV": "The substrate's conduction edge less the Fermi level.", "hole_barrier_eV": "The Fermi level less the substrate's valence edge.", "work_of_separation_J_per_m2": "The energy to part the interface into two relaxed slabs, with the film still strained.", "shortest_distance_across_A": "The shortest distance between an atom of the substrate and one of the film.", "interface_dipole_eV": "How far joining raises the film's levels against the substrate's, from where a common vacuum level puts them."}, "search": ["the learned potential PET-MAD, with D3's dispersion, relaxed 32 placings, and has a work of separation of 1.29 J/m² for this one", "La₂TiO₅ ends, before relaxing and in one cell of its face, in La₄Ti₂O₁₀, La₄Ti₂O₁₀ at 2.0 Å", "TiAl ends, before relaxing and in one cell of its face, in TiAl, TiAl at 2.0 Å", "TiAl's (110) is (100) on the fcc-like axes that are often used for it"], "other_endings": [], "bonding": "shortest distance across 1.91 Å (Ti–O, the film's atom first); contacts within 1.17 times their covalent radii and 0.7 Å of both atoms' shortest: Ti–O 6.4 per nm² at 1.91–2.01 Å, Al–O 0.8 per nm² at 2.03 Å, Al–La 4.8 per nm² at 2.92–3.60 Å, Al–Ti 0.8 per nm² at 2.93 Å", "structure": {"cell_A": [[10.996, 0.0, 0.0], [0.0, 11.378, 0.0], [0.0, 0.0, 43.2]], "symbols": "La La La La Ti Ti O O O O O O O O O O La La La La Ti Ti O O O O O O O O O O La La La La Ti Ti O O O O O O O O O O La La La La Ti Ti O O O O O O O O O O La La La La Ti Ti O O O O O O O O O O La La La La Ti Ti O O O O O O O O O O La La La La Ti Ti O O O O O O O O O O La La La La Ti Ti O O O O O O O O O O La La La La Ti Ti O O O O O O O O O O La La La La Ti Ti O O O O O O O O O O Ti Al Ti Al Ti Al Ti Al Ti Al Ti Al Ti Al Ti Al Ti Al Ti Al Ti Al Ti Al Ti Al Ti Al Ti Al Ti Al Ti Al Ti Al Ti Al Ti Al Ti Al Ti Al Ti Al Ti Al Ti Al Ti Al Ti Al Ti Al Ti Al Ti Al Ti Al Ti Al Ti Al Ti Al Ti Al Ti Al Ti Al Ti Al Ti Al Ti Al Ti Al Ti Al Ti Al Ti Al Ti Al Ti Al Ti Al Ti Al", "substrate_atoms": 160, "positions_from_the_learned_potential_A": [[6.65, 3.24, 6.7], [1.16, 2.48, 6.69], [7.1, 10.79, 6.69], [1.6, 6.31, 6.7], [7.47, 6.99, 6.99], [1.98, 10.04, 6.97], [5.72, 7.06, 6.99], [0.24, 9.84, 6.92], [8.01, 5.3, 6.55], [2.47, 0.38, 6.55], [8.39, 1.47, 6.72], [2.89, 4.24, 6.72], [8.22, 8.61, 6.54], [2.8, 8.45, 6.53], [0.14, 4.49, 6.79], [5.64, 1.22, 6.8], [4.37, 8.16, 8.5], [9.86, 8.89, 8.49], [4.1, 0.74, 8.51], [9.61, 4.94, 8.52], [3.4, 4.21, 8.52], [8.9, 1.49, 8.53], [5.12, 3.68, 8.54], [10.62, 2.02, 8.53], [2.97, 6.08, 8.57], [8.48, 11.0, 8.56], [2.67, 10.05, 8.7], [8.19, 7.0, 8.71], [2.42, 2.57, 8.6], [7.92, 3.13, 8.6], [0.19, 6.86, 8.48], [5.69, 10.2, 8.47], [6.56, 3.25, 10.56], [1.07, 2.44, 10.56], [7.01, 10.69, 10.55], [1.51, 6.38, 10.56], [7.61, 7.12, 10.63], [2.11, 9.94, 10.63], [5.9, 7.6, 10.53], [0.4, 9.47, 10.53], [7.98, 5.28, 10.61], [2.49, 0.4, 10.6], [8.38, 1.41, 10.56], [2.89, 4.28, 10.56], [8.56, 8.77, 10.56], [3.06, 8.3, 10.56], [10.91, 4.54, 10.55], [5.4, 1.15, 10.54], [4.45, 8.13, 12.52], [9.94, 8.94, 12.52], [4.0, 0.7, 12.52], [9.5, 4.99, 12.52], [3.37, 4.23, 12.52], [8.87, 1.46, 12.52], [5.09, 3.76, 12.52], [10.59, 1.93, 12.52], [3.0, 6.08, 12.52], [8.5, 10.99, 12.52], [2.61, 9.96, 12.52], [8.11, 7.11, 12.52], [2.41, 2.6, 12.52], [7.91, 3.09, 12.52], [0.09, 6.85, 12.52], [5.59, 10.21, 12.52], [6.55, 3.25, 14.48], [1.05, 2.44, 14.48], [6.99, 10.68, 14.48], [1.49, 6.38, 14.48], [7.63, 7.14, 14.48], [2.13, 9.92, 14.48], [5.91, 7.62, 14.48], [0.41, 9.44, 14.48], [7.99, 5.3, 14.48], [2.49, 0.39, 14.48], [8.38, 1.42, 14.48], [2.88, 4.27, 14.48], [8.59, 8.77, 14.48], [3.09, 8.29, 14.48], [10.9, 4.53, 14.48], [5.41, 1.16, 14.48], [4.45, 8.13, 16.44], [9.94, 8.94, 16.44], [4.0, 0.7, 16.44], [9.5, 4.99, 16.44], [3.37, 4.23, 16.44], [8.87, 1.46, 16.44], [5.09, 3.76, 16.44], [10.59, 1.93, 16.44], [3.0, 6.08, 16.44], [8.5, 10.99, 16.44], [2.61, 9.96, 16.44], [8.11, 7.11, 16.44], [2.41, 2.6, 16.44], [7.91, 3.09, 16.44], [0.09, 6.85, 16.44], [5.59, 10.21, 16.44], [6.55, 3.25, 18.4], [1.05, 2.44, 18.4], [6.99, 10.68, 18.4], [1.49, 6.38, 18.4], [7.63, 7.14, 18.4], [2.13, 9.92, 18.4], [5.91, 7.62, 18.4], [0.41, 9.44, 18.4], [7.99, 5.3, 18.4], [2.49, 0.39, 18.4], [8.38, 1.42, 18.4], [2.88, 4.27, 18.4], [8.59, 8.77, 18.4], [3.09, 8.29, 18.4], [10.9, 4.53, 18.4], [5.41, 1.16, 18.4], [4.47, 8.14, 20.26], [9.97, 8.93, 20.27], [4.01, 0.74, 20.31], [9.5, 4.95, 20.32], [3.35, 4.24, 20.35], [8.85, 1.44, 20.36], [5.04, 3.71, 20.46], [10.54, 1.98, 20.45], [2.99, 6.08, 20.37], [8.49, 10.99, 20.36], [2.66, 9.94, 20.34], [8.16, 7.12, 20.35], [2.35, 2.63, 20.48], [7.85, 3.05, 20.48], [0.08, 6.79, 20.37], [5.58, 10.28, 20.38], [6.6, 3.18, 22.51], [1.08, 2.51, 22.49], [6.96, 10.67, 22.34], [1.44, 6.41, 22.35], [7.7, 7.3, 22.24], [2.18, 9.77, 22.21], [6.06, 7.99, 22.19], [0.54, 9.06, 22.21], [7.86, 5.4, 22.32], [2.34, 0.29, 22.29], [8.37, 1.3, 22.39], [2.83, 4.38, 22.38], [8.68, 8.91, 22.23], [3.17, 8.18, 22.22], [10.84, 4.48, 22.35], [5.35, 1.21, 22.36], [4.64, 7.98, 24.05], [10.12, 9.12, 24.08], [3.78, 0.6, 24.06], [9.29, 5.09, 24.11], [3.57, 4.53, 24.2], [9.13, 1.12, 24.23], [5.38, 4.93, 24.31], [10.89, 0.55, 24.33], [2.94, 6.27, 24.43], [8.38, 10.81, 24.51], [2.61, 9.61, 24.26], [8.1, 7.48, 24.28], [2.77, 2.75, 24.43], [8.32, 2.91, 24.46], [0.03, 6.68, 24.47], [5.47, 10.36, 24.45], [6.88, 7.08, 36.66], [6.88, 4.24, 36.67], [8.26, 8.51, 34.66], [8.26, 5.66, 34.7], [6.88, 7.08, 32.66], [9.63, 7.09, 32.66], [8.24, 8.49, 30.68], [8.27, 5.63, 30.67], [6.85, 6.9, 28.72], [9.6, 7.14, 28.61], [7.93, 7.89, 26.18], [8.31, 5.46, 26.93], [1.38, 7.08, 36.66], [1.38, 4.24, 36.67], [2.76, 8.51, 34.66], [2.76, 5.66, 34.7], [1.39, 7.08, 32.66], [4.13, 7.09, 32.66], [2.73, 8.55, 30.68], [2.75, 5.69, 30.64], [1.42, 7.25, 28.55], [4.1, 7.0, 28.78], [2.41, 9.17, 26.13], [2.92, 6.0, 26.45], [4.13, 4.24, 36.66], [4.13, 1.4, 36.67], [5.51, 5.66, 34.66], [5.51, 2.82, 34.7], [4.13, 4.24, 32.66], [6.88, 4.24, 32.66], [5.51, 5.57, 30.7], [5.51, 2.76, 30.63], [4.14, 4.25, 28.56], [6.86, 4.05, 28.61], [5.71, 5.24, 26.24], [5.41, 2.45, 26.66], [6.88, 1.39, 36.66], [6.88, 9.93, 36.67], [8.26, 2.82, 34.66], [8.26, 11.35, 34.7], [6.88, 1.39, 32.66], [9.63, 1.4, 32.66], [8.25, 2.77, 30.67], [8.26, 11.34, 30.68], [6.92, 1.16, 28.59], [9.65, 1.43, 28.54], [8.16, 2.67, 26.4], [8.42, 11.19, 26.5], [9.63, 4.24, 36.66], [9.63, 1.4, 36.67], [0.01, 5.66, 34.66], [0.01, 2.82, 34.7], [9.63, 4.24, 32.66], [1.39, 4.24, 32.66], [0.04, 5.72, 30.66], [0.01, 2.86, 30.67], [9.66, 4.24, 28.74], [1.4, 4.43, 28.53], [0.08, 6.16, 26.32], [10.94, 3.08, 26.64], [1.38, 1.39, 36.66], [1.38, 9.93, 36.67], [2.76, 2.82, 34.66], [2.76, 11.35, 34.7], [1.39, 1.39, 32.66], [4.13, 1.4, 32.66], [2.76, 2.89, 30.67], [2.77, 0.02, 30.63], [1.38, 1.61, 28.65], [4.17, 1.43, 28.74], [2.68, 3.03, 26.4], [2.88, 0.23, 26.92], [4.13, 9.93, 36.66], [4.13, 7.08, 36.67], [5.51, 11.35, 34.66], [5.51, 8.51, 34.7], [4.13, 9.93, 32.66], [6.88, 9.93, 32.66], [5.53, 11.28, 30.66], [5.49, 8.45, 30.65], [4.12, 9.87, 28.64], [6.88, 9.72, 28.53], [5.62, 10.79, 26.3], [5.32, 8.14, 26.9], [9.63, 9.93, 36.66], [9.63, 7.08, 36.67], [0.01, 11.35, 34.66], [0.01, 8.51, 34.7], [9.63, 9.93, 32.66], [1.39, 9.93, 32.66], [0.02, 0.03, 30.68], [10.99, 8.55, 30.62], [9.57, 10.04, 28.73], [1.37, 10.1, 28.63], [0.22, 0.3, 26.31], [10.85, 8.8, 26.9]], "relaxed_positions_A": [[6.65, 3.24, 6.7], [1.16, 2.48, 6.69], [7.1, 10.79, 6.69], [1.6, 6.31, 6.7], [7.47, 6.99, 6.99], [1.98, 10.04, 6.97], [5.72, 7.06, 6.99], [0.24, 9.84, 6.92], [8.01, 5.3, 6.55], [2.47, 0.38, 6.55], [8.39, 1.47, 6.72], [2.89, 4.24, 6.72], [8.22, 8.61, 6.54], [2.8, 8.45, 6.53], [0.14, 4.49, 6.79], [5.64, 1.22, 6.8], [4.37, 8.16, 8.5], [9.86, 8.89, 8.49], [4.1, 0.74, 8.51], [9.61, 4.94, 8.52], [3.4, 4.21, 8.52], [8.9, 1.49, 8.53], [5.12, 3.68, 8.54], [10.62, 2.02, 8.53], [2.97, 6.08, 8.57], [8.48, 11.0, 8.56], [2.67, 10.05, 8.7], [8.19, 7.0, 8.71], [2.42, 2.57, 8.6], [7.92, 3.13, 8.6], [0.19, 6.86, 8.48], [5.69, 10.2, 8.47], [6.56, 3.25, 10.56], [1.07, 2.44, 10.56], [7.01, 10.69, 10.55], [1.51, 6.38, 10.56], [7.61, 7.12, 10.63], [2.11, 9.94, 10.63], [5.9, 7.6, 10.53], [0.4, 9.47, 10.53], [7.98, 5.28, 10.61], [2.49, 0.4, 10.6], [8.38, 1.41, 10.56], [2.89, 4.28, 10.56], [8.56, 8.77, 10.56], [3.06, 8.3, 10.56], [10.91, 4.54, 10.55], [5.4, 1.15, 10.54], [4.45, 8.13, 12.52], [9.94, 8.94, 12.52], [4.0, 0.7, 12.52], [9.5, 4.99, 12.52], [3.37, 4.23, 12.52], [8.87, 1.46, 12.52], [5.09, 3.76, 12.52], [10.59, 1.93, 12.52], [3.0, 6.08, 12.52], [8.5, 10.99, 12.52], [2.61, 9.96, 12.52], [8.11, 7.11, 12.52], [2.41, 2.6, 12.52], [7.91, 3.09, 12.52], [0.09, 6.85, 12.52], [5.59, 10.21, 12.52], [6.55, 3.25, 14.48], [1.05, 2.44, 14.48], [6.99, 10.68, 14.48], [1.49, 6.38, 14.48], [7.63, 7.14, 14.48], [2.13, 9.92, 14.48], [5.91, 7.62, 14.48], [0.41, 9.44, 14.48], [7.99, 5.3, 14.48], [2.49, 0.39, 14.48], [8.38, 1.42, 14.48], [2.88, 4.27, 14.48], [8.59, 8.77, 14.48], [3.09, 8.29, 14.48], [10.9, 4.53, 14.48], [5.41, 1.16, 14.48], [4.45, 8.13, 16.44], [9.94, 8.94, 16.44], [4.0, 0.7, 16.44], [9.5, 4.99, 16.44], [3.37, 4.23, 16.44], [8.87, 1.46, 16.44], [5.09, 3.76, 16.44], [10.59, 1.93, 16.44], [3.0, 6.08, 16.44], [8.5, 10.99, 16.44], [2.61, 9.96, 16.44], [8.11, 7.11, 16.44], [2.41, 2.6, 16.44], [7.91, 3.09, 16.44], [0.09, 6.85, 16.44], [5.59, 10.21, 16.44], [6.55, 3.25, 18.4], [1.05, 2.44, 18.4], [6.99, 10.68, 18.4], [1.49, 6.38, 18.4], [7.63, 7.14, 18.4], [2.13, 9.92, 18.4], [5.91, 7.62, 18.4], [0.41, 9.44, 18.4], [7.99, 5.3, 18.4], [2.49, 0.39, 18.4], [8.38, 1.42, 18.4], [2.88, 4.27, 18.4], [8.59, 8.77, 18.4], [3.09, 8.29, 18.4], [10.9, 4.53, 18.4], [5.41, 1.16, 18.4], [4.47, 8.15, 20.29], [9.95, 8.93, 20.3], [4.0, 0.74, 20.33], [9.48, 4.96, 20.34], [3.36, 4.24, 20.38], [8.86, 1.43, 20.4], [5.06, 3.7, 20.45], [10.56, 1.97, 20.44], [3.01, 6.09, 20.35], [8.47, 10.98, 20.36], [2.63, 9.95, 20.32], [8.14, 7.13, 20.34], [2.36, 2.62, 20.41], [7.84, 3.04, 20.47], [0.05, 6.8, 20.3], [5.57, 10.29, 20.37], [6.64, 3.17, 22.53], [1.12, 2.55, 22.45], [6.93, 10.65, 22.38], [1.41, 6.44, 22.31], [7.7, 7.29, 22.32], [2.17, 9.79, 22.26], [6.06, 7.98, 22.19], [0.54, 9.06, 22.2], [7.9, 5.38, 22.32], [2.35, 0.32, 22.28], [8.39, 1.29, 22.36], [2.8, 4.31, 22.27], [8.7, 8.89, 22.28], [3.22, 8.27, 22.22], [10.83, 4.5, 22.33], [5.36, 1.2, 22.37], [4.66, 7.87, 24.06], [10.15, 9.14, 24.14], [3.76, 0.64, 24.1], [9.3, 5.07, 24.16], [3.55, 4.58, 24.14], [9.15, 1.12, 24.24], [5.36, 5.01, 24.3], [10.85, 0.38, 24.43], [2.93, 6.28, 24.1], [8.31, 10.85, 24.55], [2.51, 9.62, 24.26], [7.99, 7.43, 24.3], [2.73, 2.8, 24.41], [8.28, 2.87, 24.46], [0.04, 6.7, 24.41], [5.43, 10.32, 24.41], [6.89, 7.07, 36.77], [6.9, 4.23, 36.77], [8.27, 8.5, 34.76], [8.27, 5.65, 34.8], [6.9, 7.07, 32.76], [9.65, 7.08, 32.77], [8.24, 8.49, 30.76], [8.3, 5.63, 30.76], [6.85, 6.86, 28.77], [9.63, 7.13, 28.69], [7.94, 7.9, 26.24], [8.32, 5.44, 26.98], [1.4, 7.07, 36.77], [1.4, 4.23, 36.77], [2.78, 8.5, 34.76], [2.78, 5.65, 34.8], [1.4, 7.07, 32.76], [4.15, 7.08, 32.77], [2.73, 8.57, 30.77], [2.78, 5.67, 30.74], [1.43, 7.27, 28.64], [4.13, 6.98, 28.92], [2.43, 9.19, 26.13], [2.97, 5.9, 26.7], [4.15, 4.23, 36.77], [4.15, 1.39, 36.77], [5.53, 5.65, 34.76], [5.53, 2.81, 34.8], [4.15, 4.23, 32.76], [6.9, 4.23, 32.77], [5.56, 5.54, 30.8], [5.53, 2.74, 30.73], [4.17, 4.21, 28.68], [6.89, 4.02, 28.69], [5.66, 5.14, 26.27], [5.41, 2.37, 26.7], [6.89, 1.38, 36.77], [6.9, 9.92, 36.77], [8.27, 2.81, 34.76], [8.27, 11.34, 34.8], [6.9, 1.39, 32.76], [9.65, 1.39, 32.77], [8.27, 2.77, 30.76], [8.28, 11.34, 30.75], [6.92, 1.12, 28.64], [9.66, 1.45, 28.62], [8.16, 2.69, 26.44], [8.36, 11.21, 26.55], [9.64, 4.23, 36.77], [9.64, 1.39, 36.77], [0.03, 5.65, 34.76], [0.03, 2.81, 34.8], [9.65, 4.23, 32.76], [1.4, 4.23, 32.77], [0.06, 5.71, 30.75], [0.02, 2.85, 30.75], [9.69, 4.25, 28.83], [1.43, 4.44, 28.6], [0.17, 6.26, 26.3], [10.95, 3.11, 26.68], [1.4, 1.38, 36.77], [1.4, 9.92, 36.77], [2.78, 2.81, 34.76], [2.78, 11.34, 34.8], [1.4, 1.39, 32.76], [4.15, 1.39, 32.77], [2.76, 2.89, 30.76], [2.79, 0.01, 30.72], [1.4, 1.65, 28.69], [4.19, 1.4, 28.84], [2.73, 3.08, 26.41], [2.92, 0.25, 26.98], [4.15, 9.92, 36.77], [4.15, 7.07, 36.77], [5.53, 11.34, 34.76], [5.53, 8.5, 34.8], [4.15, 9.92, 32.76], [6.9, 9.92, 32.77], [5.56, 11.24, 30.75], [5.51, 8.43, 30.75], [4.14, 9.82, 28.72], [6.89, 9.69, 28.59], [5.56, 10.65, 26.29], [5.28, 8.05, 26.95], [9.64, 9.92, 36.77], [9.64, 7.07, 36.77], [0.03, 11.34, 34.76], [0.03, 8.5, 34.8], [9.65, 9.92, 32.76], [1.4, 9.92, 32.77], [0.04, 0.03, 30.76], [11.0, 8.55, 30.71], [9.59, 10.05, 28.78], [1.4, 10.11, 28.7], [0.26, 0.28, 26.4], [10.87, 8.81, 26.95]], "largest_force_eV_per_A": 0.066}, "notes_on_the_results": {"warnings": ["The joined cell has rearranged, moving an atom of O in La₂TiO₅ by 1.6 Å, and another search could end elsewhere."]}, "run_times": ["structure search with the learned potential PET-MAD and D3 (256 atoms): 580 s on 16 vCPUs (AMD EPYC).", "r²SCAN+rVV10 potentials and edges of a bulk crystal in our DFT code (32 atoms): 9 s on 16 vCPUs (AMD EPYC).", "HSE06 band edges of a bulk crystal in our DFT code (32 atoms): 17 s on 60 vCPUs (AMD EPYC).", "r²SCAN+rVV10 relaxation of a slab in our DFT code, 3 runs (96 to 256 atoms): 58 to 1,691 s each on 16 vCPUs (AMD EPYC, Intel Xeon).", "r²SCAN+rVV10 single point of a slab in our DFT code (256 atoms): 495 s on 60 vCPUs (Intel Xeon).", "r²SCAN+rVV10 single point of a slab in our DFT code, 2 runs (96 to 160 atoms): 126 to 393 s each on 16 vCPUs (Intel Xeon)."]}